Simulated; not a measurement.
{"formula": "Ba4ScRu3O12", "space_group": "R-3m", "property": "orbital make-up of the electronic states", "method": {"name": "r²SCAN, with Löwdin's projections of the states", "program": "our DFT code", "known_error": "In our tests on 61 crystals, our DFT code and VASP agreed within 0.05 eV on a centre and 1 point on a share nine times in ten, but another choice of orbitals often changes a share by 10 to 60% of itself, and typically moves a centre by 0.1 eV, or by 0.3 for an early metal's d and 0.7 for a metal's p."}, "notes": ["Our DFT code projects the states on free atoms' orbitals, made orthogonal by Löwdin's method, and our own script averages over energy, so counts and shares are approximate.", "A shell's centre is the mean energy of the middle 80% of its filled states, over all its element's atoms, and its marks are the means around their 10% and 90% points. Its count includes its share of the bonds, so a formally empty shell has one too.", "What a shell has below the lowest energy that is counted, as in the 2s bands of N, O and F, is left out, so its count can be short.", "Energies are from the valence-band top, and states are counted down to −12 eV, or −17 for Ba 5p. A shell may have gaps between its marks, so its centre is a mean and needn't be a level. Weight in a distant band can pull a mark far out, and the centre too.", "The shares of the highest filled and the lowest empty state are means over any states that are degenerate with them. Those within 0.3 eV can differ, since a flatter band nearby can outweigh that state.", "The rest of the states lies in shells that aren't named, such as most elements' outer s, or in no orbital, as between the atoms. Most metals' empty p shells aren't projected on, so their neighbours' counts and shares take in part of that weight.", "The empty d shell of Ba is projected on for the shares, and not for the counts.", "The d shells of Ba and Sc are wide enough to take in part of the neighbours' states, so their weight in the filled states can be too high.", "These states are calculated without spin–orbit coupling, which would split Ba 5p.", "The remaining notes are on the crystal's structure and ground state.", "r²SCAN can choose the wrong magnetic order, or give one to a crystal that really has none."], "caution": "The crystal's structure or ground state is in some doubt; see the notes after the results.", "structure": {"cell": {"a": 5.81, "c": 28.569}, "sites": [["Ba", "6c", 0, 0, 0.1279], ["Ba", "6c", 0, 0, 0.2877], ["Sc", "3a", 0, 0, 0], ["Ru", "3b", 0, 0, 0.5], ["Ru", "6c", 0, 0, 0.4116], ["O", "18h", 0.1561, 0.8439, 0.4562], ["O", "18h", 0.162, 0.838, 0.6251]], "relaxed_in": "r²SCAN", "starting_structure": "a guess, made by putting other elements into another crystal's structure, and relaxing or resizing it with learned potentials"}, "values": {"filled_shells": {"Ba 5p": {"electrons_per_atom": 5.9, "centre_eV": -12.09, "lower_mark_eV": -12.4, "upper_mark_eV": -11.0}, "Sc 3d": {"electrons_per_atom": 1.3, "centre_eV": -3.98, "lower_mark_eV": -6.2, "upper_mark_eV": -1.8}, "Ru 4d": {"electrons_per_atom": 5.8, "centre_eV": -4.3, "lower_mark_eV": -6.6, "upper_mark_eV": -0.5}, "O 2p": {"electrons_per_atom": 5.0, "centre_eV": -3.68, "lower_mark_eV": -6.1, "upper_mark_eV": -1.7}}, "shares_within_0.3_eV_of_the_valence_band_top_percent": {"Ru 4d": 62, "O 2p": 33, "Ba 5d": 2, "the rest": 2}, "shares_within_0.3_eV_of_the_conduction_band_bottom_percent": {"Ru 4d": 65, "O 2p": 27, "Ba 5d": 3, "Sc 3d": 2, "the rest": 2}, "shares_of_the_highest_filled_state_percent": {"Ru 4d": 62, "O 2p": 34, "Ba 5d": 1, "the rest": 2}, "shares_of_the_lowest_empty_state_percent": {"Ru 4d": 71, "O 2p": 21, "Sc 3d": 4, "Ba 5d": 2, "the rest": 2}}, "ground_state": {"method": "r²SCAN", "program": "our DFT code", "energy_above_hull_meV_per_atom": 0, "magnetic_order": "antiferromagnetic", "kind_of_order_is_decided_in_this_method": false}, "notes_on_the_results": {"notes": ["The highest energy at which Ba 5p holds most of the states is −11.66 eV, and the next band begins 4.50 eV above that.", "The remaining notes are on the crystal's structure and ground state.", "The magnetic order is undecided, since the states that were compared may fill their orbitals differently.", "In its magnetic order, a distortion shifts atoms by up to 0.04 Å, which is averaged out in the structure that is given.", "Without a U, the gap in r²SCAN of a compound with moments on an open d shell can be several times too narrow.", "The ground state leaves out spin–orbit coupling, which is strong on Ru, and can change or remove the moments, and with them the order and any gap."]}, "run_times": {"this_property": ["Our DFT code, r²SCAN single point with density of states, 2 runs (40 atoms, 45 k-points, 360-point k-mesh for the density of states, spin-polarised): 14 to 15 min each on 16 vCPUs (AMD EPYC).", "Of these, the runs added for the analysis of the shells (methods run: r²SCAN) used 4.1 vCPU-hours.", "Of these, the runs added for the analysis of the band edges (methods run: r²SCAN) used 3.7 vCPU-hours.", "A calculation may also rest on runs that weren't added for it."]}}